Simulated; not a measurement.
{"material": "Pnnm CuSe₂(010) on P-1 In₄Sn₃O₁₂(001)", "family": "metals on semiconductors and insulators", "design": {"substrate": "In4Sn3O12", "film": "CuSe2", "fit": 1}, "method": "One abrupt interface between two stoichiometric slabs in vacuum, at 0 K, with the film strained to the substrate. Indices are on the axes of each space group's standard setting. Each crystal was relaxed beforehand in r²SCAN+rVV10 in VASP. The learned potential PET-MAD ranked its faces and endings, and with D3 chose the arrangement, and but for magnetic metals and some other magnets set the film's thinning and inner displacements and each slab's far face, which DFT holds as they are. r²SCAN+rVV10 in our DFT code (PAW, 480 eV, dipole correction) relaxed up to 6 Å on each side of the interface, and the same atoms of each slab alone, for up to three pairs of endings. The values are those of the pair with the highest work of separation less the cost of its two cuts, which is the potential's less what the bare slabs gain in DFT. Band edges are those of the unstrained bulk crystals in HSE06, plus any spin–orbit shift from r²SCAN in VASP, lined up by the atoms' potentials in each slab's middle, and followed to the interface along any field there.", "check_against_measurements": {"summary": "The barriers were compared with published measurements on 249 pairs, whatever face was measured and with a pair's two barriers related by its measured gap, and were 0.45 eV off for electrons and 0.53 for holes (root mean square), with the largest misses on wide gaps. Their differences between two substrates under one metal beat predicting none, though for electrons only narrowly without the gaps of over 5 eV, but those between two metals on one substrate didn't: they were 0.44 eV off against 0.38, though 70% of those measured at 0.2 eV or more had the right sign. The works were compared with those of 62 pairs, mostly from liquid drops on ceramics or glass and then raised by 28% (the median by which the solid metals' calculated surface energies exceed their liquids' measured surface tensions), and were 0.76 J/m² too high on average, most of all on nitrides, SiC and diamond, and their differences were worse than predicting none (1.04 against 0.54 J/m²). The dipole is unchecked. Where two metals' barriers were calculated to differ by 0.65 eV or more, the measured difference was typically a third of that, so a ranking of metals is the calculation's, and may not hold in real contacts. The 25 electron barriers that were calculated at 0.6 eV or less, with 1.5 eV or more for holes, were 0.5 eV too low on average. About a fifth of the library was added after this comparison: most of its magnets, ordered alloys and semimetals, every crystal of over 24 atoms, and those with Pr, Nd or a noble gas. Eleven electron barriers with those metals, seven of them Cr's, were then 0.77 eV off, or 0.43 without Cr on BN, which was 2.2 eV too low. Three more were stopped unfinished.", "properties": {"electron barrier": {"bar": "missed, with an error in a change of substrate of 0.63 eV, against a bar of 0.40 and 1.31 for predicting no change", "least_change_taken_as_resolved": "0.65 eV"}, "hole barrier": {"bar": "missed, with an error in a change of substrate of 0.80 eV, against a bar of 0.40 and 1.71 for predicting no change", "least_change_taken_as_resolved": "0.8 eV"}}, "failed": {"a barrier's change between two metals on one substrate": "an error of 0.44 eV, against a bar of 0.40 and 0.38 for predicting no change", "work of separation": "an error in a change of 1.04 J/m², against a bar of 0.45 and 0.54 for predicting no change"}}, "known_limit": "Against measurements of liquid metals on crystals with a gap, this method's works of separation did worse than predicting no change. They are those of ideal, clean faces, and can be many times the measured ones, above all on diamond, SiC and nitrides.", "warnings": ["Only those faces of In₄Sn₃O₁₂ that have small cells were tried, so it may have one of lower energy.", "In₄Sn₃O₁₂ is an ordered cell, which stands for a crystal whose mixed atoms are usually disordered.", "Nothing tests how far the two crystals would react in time, or whether this interface could be grown. Other faces, endings or oxygen contents can give very different values."], "caution": "Some of these results are doubtful; see the notes after them.", "substrate": {"formula": "In4Sn3O12", "space_group": "P-1", "lattice_lengths_A": [6.178, 6.266, 12.492], "face": "(001)", "cells_in_the_ending": 1, "outer_planes_before_relaxing": "InO₂, SnO at 0.7 Å, O at 1.5 Å, InO at 1.9 Å", "on_the_relaxed_bare_face": "each element's outermost atom lies at a depth of 0.0 Å for O, 0.4 Å for In and 1.2 Å for Sn", "hse06_gap_eV": 2.78, "r2scan_rvv10_gap_without_spin_orbit_coupling_eV": 1.78, "spin_orbit_coupling_included": true, "bare_ionisation_energy_eV": 8.27, "bare_electron_affinity_eV": 5.49}, "film": {"formula": "CuSe2", "space_group": "Pnnm", "lattice_lengths_A": [5.006, 6.195, 3.737], "face": "(010)", "cells_in_the_ending": 1, "outer_planes_before_relaxing": "Se, Cu at 0.7 Å, Se at 1.4 Å", "on_the_relaxed_bare_face": "each element's outermost atom lies at a depth of 0.0 Å for Se and 0.9 Å for Cu", "note": "The lattice lengths are the unstrained crystal's, and the bare levels the strained film's.", "bare_work_function_eV": 5.24}, "fit": "4 cells of CuSe₂(010) on 2 of In₄Sn₃O₁₂(001), with [101] along [010], in 76.4 Å² and 200 atoms; the film is strained by +4.1% and −2.0% in the plane and −1.3% along its normal", "values": {"electron_barrier_eV": -0.04, "hole_barrier_eV": 2.82, "work_of_separation_J_per_m2": 0.78, "shortest_distance_across_A": 1.81, "interface_dipole_eV": -0.2}, "standard_errors": {"electron_barrier_eV": 0.2, "hole_barrier_eV": 0.2, "interface_dipole_eV": 0.2}, "definitions": {"electron_barrier_eV": "The substrate's conduction edge less the Fermi level.", "hole_barrier_eV": "The Fermi level less the substrate's valence edge.", "work_of_separation_J_per_m2": "The energy to part the interface into two relaxed slabs, with the film still strained.", "shortest_distance_across_A": "The shortest distance between an atom of the substrate and one of the film.", "interface_dipole_eV": "How far joining raises the film's levels against the substrate's, from where a common vacuum level puts them.", "standard_errors": "Rough allowances for tied endings, a field in a slab, charge in r²SCAN's bands or a semimetal's gap on the k-mesh. They aren't statistical, and leave out the method's own error."}, "search": ["the learned potential PET-MAD, with D3's dispersion, relaxed 48 placings of 3 pairs of endings, and has a work of separation of 0.80 J/m² for this one", "In₄Sn₃O₁₂ ends, before relaxing and in one cell of its face, in InO₂, SnO at 0.7 Å, O at 1.5 Å, InO at 1.9 Å", "CuSe₂ ends, before relaxing and in one cell of its face, in Se, Cu at 0.7 Å, Se at 1.4 Å"], "other_endings": ["in the same DFT with In₄Sn₃O₁₂ ending in SnO₂, InO at 0.6 Å, O at 1.4 Å, InO at 1.9 Å, which ranks 0.05 J/m² behind: electron barrier −0.05 eV, hole barrier 2.83 eV, dipole −0.10 eV and work of separation 0.60 J/m², with a bare ionisation energy of 8.17 eV for In₄Sn₃O₁₂ and Se–O nearest across (its joined cell's furthest atom, of Cu, moved 1.46 Å; less sure, for charge in r²SCAN's own bands, a negative barrier and a rearranged joined cell)", "in the same DFT with In₄Sn₃O₁₂ ending in InO, O at 0.5 Å, SnO at 1.3 Å, InO₂ at 1.9 Å (the cut goes through a plane of InO₂, and leaves it partly filled, with InO), which ranks 0.18 J/m² behind: electron barrier −0.22 eV, hole barrier 3.00 eV, dipole −0.27 eV and work of separation 0.59 J/m², with a bare ionisation energy of 8.51 eV for In₄Sn₃O₁₂ and Se–O nearest across (its joined cell's furthest atom, of O, moved 0.48 Å; less sure, for charge in r²SCAN's own bands and a negative barrier)"], "bonding": "shortest distance across 1.81 Å (Se–O, the film's atom first); contacts within 1.17 times their covalent radii and 0.7 Å of both atoms' shortest: Se–O 1.3 per nm² at 1.81 Å, Cu–O 1.3 per nm² at 1.91 Å, Se–Sn 2.6 per nm² at 2.67–2.82 Å, Se–In 1.3 per nm² at 2.67 Å, Cu–In 1.3 per nm² at 2.99 Å", "structure": {"cell_A": [[-1.011, 6.184, 0.0], [-12.355, 0.0, 0.0], [0.0, 0.0, 50.4]], "symbols": "O O In Sn O O In O O Sn O O In O In O Sn O O O O Sn O In O In O O Sn O O In O O Sn In O O O O In Sn O O In O O Sn O O In O In O Sn O O O O Sn O In O In O O Sn O O In O O Sn In O O O O In Sn O O In O O Sn O O In O In O Sn O O O O Sn O In O In O O Sn O O In O O Sn In O O O O In Sn O O In O O Sn O O In O In O Sn O O O O Sn O In O In O O Sn O O In O O Sn In O O Se Cu Se Se Cu Se Se Cu Se Se Cu Se Se Cu Se Se Cu Se Se Cu Se Se Cu Se Se Cu Se Se Cu Se Se Cu Se Se Cu Se Se Cu Se Se Cu Se Se Cu Se Se Cu Se", "substrate_atoms": 152, "positions_from_the_learned_potential_A": [[-1.73, 5.15, 7.33], [-4.37, 0.51, 7.59], [-3.46, 6.0, 7.72], [-4.26, 2.3, 8.51], [-2.27, 2.1, 8.13], [-4.71, 4.24, 8.66], [-6.69, 5.46, 8.95], [-5.81, 1.51, 9.53], [-2.88, 6.16, 9.8], [-1.52, 1.96, 10.05], [-1.19, 3.92, 10.4], [-3.51, 2.46, 10.51], [-3.84, 4.61, 10.8], [-5.67, 5.73, 11.02], [-4.86, 1.47, 11.87], [-0.84, 1.75, 11.98], [-6.8, 4.43, 12.34], [-2.62, 5.1, 12.46], [-4.96, 3.58, 12.51], [-3.31, 1.54, 13.46], [-5.65, 0.03, 13.51], [-1.48, 0.69, 13.61], [-1.25, 3.45, 14.05], [-3.43, 3.62, 14.12], [-3.65, 5.56, 14.89], [-4.5, 0.57, 15.2], [-4.77, 2.71, 15.46], [-0.87, 1.21, 15.53], [-6.68, 3.19, 15.97], [-6.45, 5.2, 16.35], [-2.44, 3.56, 16.6], [-2.63, 5.77, 16.79], [-3.47, 0.82, 17.11], [-5.86, 2.93, 17.86], [-3.77, 2.67, 17.91], [-5.76, 5.59, 18.4], [-3.87, 4.69, 18.57], [-0.65, 0.03, 18.58], [-4.53, 1.33, 19.47], [-2.32, 2.85, 19.47], [-0.43, 1.95, 19.65], [-2.41, 4.86, 20.13], [-6.5, 4.61, 20.19], [-1.71, 0.53, 20.94], [-3.55, 1.77, 21.26], [-3.75, 3.97, 21.45], [-5.91, 2.34, 21.69], [-5.68, 4.35, 22.07], [-4.3, 0.14, 22.51], [-1.42, 4.83, 22.58], [-0.68, 0.78, 22.85], [-2.54, 1.98, 23.16], [-2.76, 3.92, 23.93], [-4.93, 4.09, 23.99], [-3.69, 0.66, 24.44], [-5.7, 1.33, 24.54], [-2.87, 6.0, 24.59], [-1.24, 3.94, 25.58], [-3.58, 2.45, 25.57], [-5.59, 3.11, 25.66], [-5.33, 5.81, 26.06], [-1.33, 6.04, 26.15], [-0.56, 1.77, 27.0], [-2.39, 2.95, 27.24], [-2.64, 5.11, 27.61], [-4.97, 3.63, 27.59], [-4.61, 5.59, 27.96], [-3.41, 1.43, 28.29], [-6.54, 5.96, 28.42], [-5.58, 2.04, 28.89], [-1.5, 3.2, 29.3], [-3.93, 5.53, 29.9], [-1.92, 5.13, 29.72], [-2.71, 1.52, 30.36], [-0.75, 0.85, 30.49], [-4.46, 2.55, 30.62], [-7.91, 5.15, 7.33], [-10.55, 0.51, 7.59], [-9.64, 6.0, 7.72], [-10.43, 2.3, 8.51], [-8.45, 2.1, 8.13], [-10.89, 4.24, 8.66], [-12.87, 5.46, 8.95], [-11.99, 1.51, 9.53], [-9.06, 6.16, 9.8], [-7.7, 1.96, 10.05], [-7.37, 3.92, 10.4], [-9.68, 2.46, 10.51], [-10.01, 4.61, 10.8], [-11.84, 5.73, 11.02], [-11.04, 1.47, 11.87], [-7.02, 1.75, 11.98], [-12.98, 4.43, 12.34], [-8.79, 5.1, 12.46], [-11.13, 3.58, 12.51], [-9.49, 1.54, 13.46], [-11.83, 0.03, 13.51], [-7.66, 0.69, 13.61], [-7.43, 3.45, 14.05], [-9.6, 3.62, 14.12], [-9.83, 5.56, 14.89], [-10.68, 0.57, 15.2], [-10.95, 2.71, 15.46], [-7.05, 1.21, 15.53], [-12.86, 3.19, 15.97], [-12.63, 5.2, 16.35], [-8.62, 3.56, 16.6], [-8.81, 5.77, 16.79], [-9.64, 0.82, 17.11], [-12.04, 2.93, 17.86], [-9.95, 2.67, 17.91], [-11.94, 5.59, 18.4], [-10.05, 4.69, 18.57], [-6.83, 0.03, 18.58], [-10.7, 1.33, 19.47], [-8.5, 2.85, 19.47], [-6.61, 1.95, 19.65], [-8.59, 4.86, 20.13], [-12.68, 4.61, 20.19], [-7.89, 0.53, 20.94], [-9.73, 1.77, 21.26], [-9.93, 3.97, 21.45], [-12.09, 2.34, 21.69], [-11.86, 4.35, 22.07], [-10.48, 0.14, 22.51], [-7.59, 4.83, 22.58], [-6.86, 0.78, 22.85], [-8.72, 1.98, 23.16], [-8.94, 3.92, 23.93], [-11.11, 4.09, 23.99], [-9.87, 0.66, 24.44], [-11.88, 1.33, 24.54], [-9.05, 6.0, 24.59], [-7.43, 3.97, 25.58], [-9.76, 2.45, 25.59], [-11.75, 3.11, 25.68], [-11.52, 5.83, 26.13], [-7.51, 6.07, 26.18], [-6.75, 1.82, 27.01], [-8.59, 2.97, 27.27], [-8.88, 5.14, 27.59], [-11.19, 3.61, 27.66], [-10.83, 5.57, 28.06], [-9.67, 1.45, 28.35], [-12.71, 5.94, 28.67], [-11.92, 1.97, 28.92], [-7.79, 3.31, 29.35], [-9.99, 5.53, 29.97], [-7.98, 5.28, 29.63], [-8.81, 1.61, 30.29], [-6.82, 1.02, 30.3], [-10.74, 2.48, 30.73], [-8.97, 3.76, 43.07], [-11.28, 3.26, 42.15], [-10.39, 0.92, 41.81], [-10.84, 4.09, 39.91], [-10.76, 0.16, 39.3], [-11.7, 2.38, 38.55], [-8.82, 3.93, 36.88], [-11.27, 3.28, 36.19], [-10.34, 1.03, 35.65], [-10.84, 4.07, 33.66], [-10.9, 0.25, 33.44], [-11.67, 2.31, 32.27], [-12.31, 5.31, 43.07], [-2.26, 4.81, 42.15], [-1.37, 2.46, 41.81], [-1.82, 5.64, 39.91], [-1.75, 1.7, 39.3], [-2.69, 3.93, 38.55], [-12.24, 5.47, 36.93], [-2.33, 4.82, 36.12], [-1.39, 2.57, 35.44], [-1.84, 5.79, 33.75], [-2.17, 1.83, 33.28], [-2.6, 4.09, 32.3], [-2.28, 0.67, 43.07], [-4.59, 0.17, 42.15], [-4.72, 4.01, 41.81], [-4.15, 1.0, 39.91], [-5.09, 3.25, 39.3], [-6.03, 5.47, 38.55], [-2.23, 0.86, 36.83], [-4.55, 0.08, 36.13], [-4.66, 4.07, 35.38], [-4.37, 0.71, 33.23], [-5.57, 2.54, 32.18], [-6.41, 4.87, 32.03], [-5.62, 2.22, 43.07], [-7.93, 1.71, 42.15], [-8.06, 5.56, 41.81], [-7.49, 2.54, 39.91], [-8.43, 4.79, 39.3], [-8.36, 0.84, 38.55], [-5.43, 2.39, 36.8], [-7.86, 1.68, 36.24], [-7.93, 5.63, 35.53], [-7.45, 2.44, 33.71], [-8.44, 4.67, 33.3], [-8.62, 0.62, 32.76]], "relaxed_positions_A": [[-1.73, 5.15, 7.33], [-4.37, 0.51, 7.59], [-3.46, 6.0, 7.72], [-4.26, 2.3, 8.51], [-2.27, 2.1, 8.13], [-4.71, 4.24, 8.66], [-6.69, 5.46, 8.95], [-5.81, 1.51, 9.53], [-2.88, 6.16, 9.8], [-1.52, 1.96, 10.05], [-1.19, 3.92, 10.4], [-3.51, 2.46, 10.51], [-3.84, 4.61, 10.8], [-5.67, 5.73, 11.02], [-4.86, 1.47, 11.87], [-0.84, 1.75, 11.98], [-6.8, 4.43, 12.34], [-2.62, 5.1, 12.46], [-4.96, 3.58, 12.51], [-3.31, 1.54, 13.46], [-5.65, 0.03, 13.51], [-1.48, 0.69, 13.61], [-1.25, 3.45, 14.05], [-3.43, 3.62, 14.12], [-3.65, 5.56, 14.89], [-4.5, 0.57, 15.2], [-4.77, 2.71, 15.46], [-0.87, 1.21, 15.53], [-6.68, 3.19, 15.97], [-6.45, 5.2, 16.35], [-2.44, 3.56, 16.6], [-2.63, 5.77, 16.79], [-3.47, 0.82, 17.11], [-5.86, 2.93, 17.86], [-3.77, 2.67, 17.91], [-5.76, 5.59, 18.4], [-3.87, 4.69, 18.57], [-0.65, 0.03, 18.58], [-4.53, 1.33, 19.47], [-2.32, 2.85, 19.47], [-0.43, 1.95, 19.65], [-2.41, 4.86, 20.13], [-6.5, 4.61, 20.19], [-1.71, 0.53, 20.94], [-3.55, 1.77, 21.26], [-3.75, 3.97, 21.45], [-5.91, 2.34, 21.69], [-5.68, 4.35, 22.07], [-4.3, 0.14, 22.51], [-1.42, 4.83, 22.58], [-0.68, 0.78, 22.85], [-2.54, 1.98, 23.16], [-2.76, 3.92, 23.93], [-4.93, 4.09, 23.99], [-3.69, 0.66, 24.44], [-5.7, 1.33, 24.54], [-2.87, 6.0, 24.59], [-1.25, 3.94, 25.56], [-3.58, 2.44, 25.57], [-5.6, 3.1, 25.67], [-5.32, 5.81, 26.05], [-1.33, 6.02, 26.18], [-0.58, 1.76, 26.99], [-2.43, 2.93, 27.27], [-2.67, 5.1, 27.6], [-4.97, 3.62, 27.58], [-4.64, 5.59, 27.98], [-3.45, 1.42, 28.31], [-6.58, 5.91, 28.38], [-5.63, 2.04, 28.89], [-1.53, 3.2, 29.3], [-3.95, 5.5, 29.9], [-1.94, 5.13, 29.73], [-2.78, 1.47, 30.45], [-0.78, 0.86, 30.45], [-4.5, 2.58, 30.61], [-7.91, 5.15, 7.33], [-10.55, 0.51, 7.59], [-9.64, 6.0, 7.72], [-10.43, 2.3, 8.51], [-8.45, 2.1, 8.13], [-10.89, 4.24, 8.66], [-12.87, 5.46, 8.95], [-11.99, 1.51, 9.53], [-9.06, 6.16, 9.8], [-7.7, 1.96, 10.05], [-7.37, 3.92, 10.4], [-9.68, 2.46, 10.51], [-10.01, 4.61, 10.8], [-11.84, 5.73, 11.02], [-11.04, 1.47, 11.87], [-7.02, 1.75, 11.98], [-12.98, 4.43, 12.34], [-8.79, 5.1, 12.46], [-11.13, 3.58, 12.51], [-9.49, 1.54, 13.46], [-11.83, 0.03, 13.51], [-7.66, 0.69, 13.61], [-7.43, 3.45, 14.05], [-9.6, 3.62, 14.12], [-9.83, 5.56, 14.89], [-10.68, 0.57, 15.2], [-10.95, 2.71, 15.46], [-7.05, 1.21, 15.53], [-12.86, 3.19, 15.97], [-12.63, 5.2, 16.35], [-8.62, 3.56, 16.6], [-8.81, 5.77, 16.79], [-9.64, 0.82, 17.11], [-12.04, 2.93, 17.86], [-9.95, 2.67, 17.91], [-11.94, 5.59, 18.4], [-10.05, 4.69, 18.57], [-6.83, 0.03, 18.58], [-10.7, 1.33, 19.47], [-8.5, 2.85, 19.47], [-6.61, 1.95, 19.65], [-8.59, 4.86, 20.13], [-12.68, 4.61, 20.19], [-7.89, 0.53, 20.94], [-9.73, 1.77, 21.26], [-9.93, 3.97, 21.45], [-12.09, 2.34, 21.69], [-11.86, 4.35, 22.07], [-10.48, 0.14, 22.51], [-7.59, 4.83, 22.58], [-6.86, 0.78, 22.85], [-8.72, 1.98, 23.16], [-8.94, 3.92, 23.93], [-11.11, 4.09, 23.99], [-9.87, 0.66, 24.44], [-11.88, 1.33, 24.54], [-9.05, 6.0, 24.59], [-7.43, 3.97, 25.54], [-9.77, 2.45, 25.58], [-11.77, 3.1, 25.69], [-11.53, 5.82, 26.11], [-7.51, 6.05, 26.21], [-6.76, 1.82, 26.98], [-8.61, 2.96, 27.26], [-8.92, 5.12, 27.54], [-11.23, 3.6, 27.64], [-10.84, 5.56, 28.06], [-9.71, 1.43, 28.34], [-12.74, 5.91, 28.64], [-11.95, 1.97, 28.93], [-7.81, 3.25, 29.24], [-9.99, 5.5, 29.95], [-7.97, 5.21, 29.69], [-8.82, 1.6, 30.27], [-6.83, 0.99, 30.28], [-10.77, 2.49, 30.72], [-8.91, 3.82, 43.05], [-11.22, 3.32, 42.13], [-10.33, 0.98, 41.79], [-10.78, 4.15, 39.89], [-10.71, 0.22, 39.28], [-11.64, 2.44, 38.54], [-8.77, 3.97, 36.86], [-11.18, 3.34, 36.2], [-10.27, 1.08, 35.65], [-10.82, 4.07, 33.63], [-10.81, 0.22, 33.45], [-11.66, 2.26, 32.28], [-12.25, 5.37, 43.05], [-2.2, 4.87, 42.13], [-1.32, 2.53, 41.79], [-1.76, 5.7, 39.89], [-1.69, 1.76, 39.28], [-2.63, 3.99, 38.54], [-12.17, 5.52, 36.93], [-2.27, 4.87, 36.13], [-1.26, 2.66, 35.49], [-1.76, 5.87, 33.8], [-2.01, 1.98, 33.29], [-2.51, 4.19, 32.32], [-2.22, 0.73, 43.05], [-4.53, 0.23, 42.13], [-4.66, 4.07, 41.79], [-4.09, 1.06, 39.89], [-5.03, 3.31, 39.28], [-5.97, 5.53, 38.54], [-2.16, 0.93, 36.83], [-4.49, 0.17, 36.09], [-4.62, 4.16, 35.35], [-4.14, 0.97, 33.28], [-5.58, 2.52, 32.18], [-6.53, 4.72, 31.9], [-5.57, 2.28, 43.05], [-7.88, 1.78, 42.13], [-8.0, 5.62, 41.79], [-7.44, 2.6, 39.89], [-8.38, 4.85, 39.28], [-8.3, 0.9, 38.54], [-5.4, 2.47, 36.78], [-7.81, 1.69, 36.23], [-7.87, 5.65, 35.49], [-7.42, 2.44, 33.77], [-8.46, 4.61, 33.27], [-8.57, 0.62, 32.75]], "largest_force_eV_per_A": 0.051}, "notes_on_the_results": {"warnings": ["The Fermi level has reached r²SCAN's own conduction band, whose carriers hold it back, so the barriers are less sure. The edges are read just behind the relaxed atoms.", "A negative barrier's size isn't reliable, since the edges were corrected after the charge had settled, and the k-mesh misses the band's extremum. It means that there is little or no barrier, and that the other is about the gap.", "The joined cell has rearranged, moving an atom of Cu in CuSe₂ by 1.3 Å, and another search could end elsewhere."]}, "run_times": ["structure search with the learned potential PET-MAD and D3 (200 atoms): 1,109 s on 16 vCPUs (AMD EPYC).", "r²SCAN+rVV10 potentials and edges of a bulk crystal in our DFT code (38 atoms): 14 s on 16 vCPUs (AMD EPYC).", "HSE06 band edges of a bulk crystal in our DFT code (38 atoms): 17 s on 60 vCPUs (AMD EPYC).", "r²SCAN+rVV10 relaxation of a slab in our DFT code, 7 runs (48 to 200 atoms): 65 to 1,016 s each on 16 vCPUs (AMD EPYC, Intel Xeon).", "r²SCAN+rVV10 single point of a slab in our DFT code, 6 runs (152 to 200 atoms): 164 to 388 s each on 60 vCPUs (AMD EPYC, Intel Xeon).", "r²SCAN+rVV10 single point of a slab in our DFT code (48 atoms): 97 s on 16 vCPUs (AMD EPYC)."]}